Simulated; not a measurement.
{"material": "P4/nmm ZrSiSe(001) on C2/m Zn₂V₂O₇(110)", "family": "metals on semiconductors and insulators", "design": {"substrate": "Zn2V2O7", "film": "ZrSiSe", "fit": 1}, "method": "One abrupt interface between two stoichiometric slabs in vacuum, at 0 K, with the film strained to the substrate. Indices are on the axes of each space group's standard setting. Each crystal was relaxed beforehand in r²SCAN+rVV10 in VASP. The learned potential PET-MAD ranked its faces and endings, and with D3 chose the arrangement, and but for magnetic metals and some other magnets set the film's thinning and inner displacements and each slab's far face, which DFT holds as they are. r²SCAN+rVV10 in our DFT code (PAW, 480 eV, dipole correction) relaxed up to 6 Å on each side of the interface, and the same atoms of each slab alone, for up to three pairs of endings. The values are those of the pair with the highest work of separation less the cost of its two cuts, which is the potential's less what the bare slabs gain in DFT. Band edges are those of the unstrained bulk crystals in HSE06, plus any spin–orbit shift from r²SCAN in VASP, lined up by the atoms' potentials in each slab's middle, and followed to the interface along any field there.", "check_against_measurements": {"summary": "The barriers were compared with published measurements on 249 pairs, whatever face was measured and with a pair's two barriers related by its measured gap, and were 0.45 eV off for electrons and 0.53 for holes (root mean square), with the largest misses on wide gaps. Their differences between two substrates under one metal beat predicting none, though for electrons only narrowly without the gaps of over 5 eV, but those between two metals on one substrate didn't: they were 0.44 eV off against 0.38, though 70% of those measured at 0.2 eV or more had the right sign. The works were compared with those of 62 pairs, mostly from liquid drops on ceramics or glass and then raised by 28% (the median by which the solid metals' calculated surface energies exceed their liquids' measured surface tensions), and were 0.76 J/m² too high on average, most of all on nitrides, SiC and diamond, and their differences were worse than predicting none (1.04 against 0.54 J/m²). The dipole is unchecked. Where two metals' barriers were calculated to differ by 0.65 eV or more, the measured difference was typically a third of that, so a ranking of metals is the calculation's, and may not hold in real contacts. The 25 electron barriers that were calculated at 0.6 eV or less, with 1.5 eV or more for holes, were 0.5 eV too low on average. About a fifth of the library was added after this comparison: most of its magnets, ordered alloys and semimetals, every crystal of over 24 atoms, and those with Pr, Nd or a noble gas. Eleven electron barriers with those metals, seven of them Cr's, were then 0.77 eV off, or 0.43 without Cr on BN, which was 2.2 eV too low. Three more were stopped unfinished.", "properties": {"electron barrier": {"bar": "missed, with an error in a change of substrate of 0.63 eV, against a bar of 0.40 and 1.31 for predicting no change", "least_change_taken_as_resolved": "0.65 eV"}, "hole barrier": {"bar": "missed, with an error in a change of substrate of 0.80 eV, against a bar of 0.40 and 1.71 for predicting no change", "least_change_taken_as_resolved": "0.8 eV"}}, "failed": {"a barrier's change between two metals on one substrate": "an error of 0.44 eV, against a bar of 0.40 and 0.38 for predicting no change", "work of separation": "an error in a change of 1.04 J/m², against a bar of 0.45 and 0.54 for predicting no change"}}, "known_limit": "Against measurements of liquid metals on crystals with a gap, this method's works of separation did worse than predicting no change. They are those of ideal, clean faces, and can be many times the measured ones, above all on diamond, SiC and nitrides.", "warnings": ["Nothing tests how far the two crystals would react in time, or whether this interface could be grown. Other faces, endings or oxygen contents can give very different values."], "caution": "Some of these results are doubtful; see the notes after them.", "substrate": {"formula": "Zn2V2O7", "space_group": "C2/m", "lattice_lengths_A": [6.448, 8.465, 4.968], "face": "(110)", "cells_in_the_ending": 1, "outer_planes_before_relaxing": "O₂, Zn at 0.6 Å, V at 0.9 Å, O₂ at 2.0 Å", "on_the_relaxed_bare_face": "each element's outermost atom lies at a depth of 0.0 Å for O, 0.6 Å for Zn and 0.9 Å for V", "hse06_gap_eV": 3.45, "r2scan_rvv10_gap_without_spin_orbit_coupling_eV": 2.27, "spin_orbit_coupling_included": true, "bare_ionisation_energy_eV": 8.25, "bare_electron_affinity_eV": 4.8}, "film": {"formula": "ZrSiSe", "space_group": "P4/nmm", "lattice_lengths_A": [3.61, 3.61, 8.538], "face": "(001)", "cells_in_the_ending": 1, "outer_planes_before_relaxing": "Se, Zr at 1.0 Å", "on_the_relaxed_bare_face": "each element's outermost atom lies at a depth of 0.0 Å for Se, 1.1 Å for Zr and 3.3 Å for Si", "note": "The lattice lengths are the unstrained crystal's, and the bare levels the strained film's.", "bare_work_function_eV": 4.94}, "fit": "6 cells of ZrSiSe(001) on 3 of Zn₂V₂O₇(110), with [1-20] along [1-1-2], in 78.4 Å² and 204 atoms; the film is strained by +3.9% and −3.5% in the plane and +0.0% along its normal", "values": {"electron_barrier_eV": 0.5, "hole_barrier_eV": 2.95, "work_of_separation_J_per_m2": 0.29, "shortest_distance_across_A": 2.99, "interface_dipole_eV": -0.36}, "standard_errors": {}, "definitions": {"electron_barrier_eV": "The substrate's conduction edge less the Fermi level.", "hole_barrier_eV": "The Fermi level less the substrate's valence edge.", "work_of_separation_J_per_m2": "The energy to part the interface into two relaxed slabs, with the film still strained.", "shortest_distance_across_A": "The shortest distance between an atom of the substrate and one of the film.", "interface_dipole_eV": "How far joining raises the film's levels against the substrate's, from where a common vacuum level puts them."}, "search": ["the learned potential PET-MAD, with D3's dispersion, relaxed 32 placings, and has a work of separation of 0.34 J/m² for this one", "Zn₂V₂O₇ ends, before relaxing and in one cell of its face, in O₂, Zn at 0.6 Å, V at 0.9 Å, O₂ at 2.0 Å", "ZrSiSe ends, before relaxing and in one cell of its face, in Se, Zr at 1.0 Å"], "other_endings": [], "bonding": "shortest distance across 2.99 Å (Se–O, the film's atom first); contacts within 1.17 times their covalent radii and 0.7 Å of both atoms' shortest: none", "structure": {"cell_A": [[-5.748, 5.263, 0.0], [-9.155, -5.263, 0.0], [0.0, 0.0, 50.4]], "symbols": "O O Zn V O O O V Zn O O O O Zn V O O O V Zn O O O O Zn V O O O V Zn O O O O Zn V O O O V Zn O O O O Zn V O O O V Zn O O O O Zn V O O O V Zn O O O O Zn V O O O V Zn O O O O Zn V O O O V Zn O O O O Zn V O O O V Zn O O O O Zn V O O O V Zn O O O O Zn V O O O V Zn O O O O Zn V O O O V Zn O O Se Zr Si Si Zr Se Se Zr Si Si Zr Se Se Zr Si Si Zr Se Se Zr Si Si Zr Se Se Zr Si Si Zr Se Se Zr Si Si Zr Se Se Zr Si Si Zr Se Se Zr Si Si Zr Se Se Zr Si Si Zr Se Se Zr Si Si Zr Se Se Zr Si Si Zr Se Se Zr Si Si Zr Se", "substrate_atoms": 132, "positions_from_the_learned_potential_A": [[-10.33, 2.39, 6.7], [-7.23, 0.08, 6.83], [-3.19, -1.6, 7.34], [-6.47, 1.42, 7.55], [-7.62, 2.46, 8.31], [-5.52, 0.75, 8.87], [-3.81, -1.31, 9.19], [-4.74, -0.21, 10.08], [-8.11, 2.77, 10.33], [-8.78, 0.96, 10.88], [-6.87, 4.31, 10.91], [-3.61, -1.5, 11.74], [-6.62, 1.87, 11.88], [-7.31, 0.04, 12.29], [-5.7, 3.07, 12.65], [-6.62, 4.16, 13.57], [-9.79, 2.17, 13.86], [-8.0, 0.19, 14.15], [-8.92, 1.28, 15.08], [-7.31, 4.31, 15.44], [-8.0, 2.48, 15.84], [-5.27, 0.59, 16.0], [-7.78, 0.04, 16.75], [-5.84, 3.41, 16.91], [-6.53, 1.59, 17.32], [-4.14, -0.65, 17.68], [-5.06, 0.44, 18.61], [-3.26, -1.54, 18.89], [-7.22, 1.73, 19.18], [-8.13, 2.82, 20.11], [-5.75, 0.59, 20.47], [-7.19, 4.0, 20.89], [-9.43, 2.12, 21.02], [-6.95, 1.53, 21.87], [-4.29, -0.34, 21.82], [-5.8, 3.15, 22.33], [-8.32, 0.81, 22.68], [-9.27, 1.9, 23.54], [-2.28, -0.49, 23.5], [-6.05, 3.23, 24.43], [-7.27, 4.34, 24.98], [-9.89, 2.23, 25.37], [-5.91, 0.45, 26.01], [-8.46, 3.53, 25.88], [-5.36, 2.39, 6.7], [-2.26, 0.08, 6.83], [-13.12, -1.6, 7.34], [-10.65, -3.84, 7.55], [-11.81, -2.81, 8.31], [-9.71, -4.51, 8.87], [-4.59, 3.95, 9.19], [-14.67, -0.21, 10.08], [-3.14, 2.77, 10.33], [-3.81, 0.96, 10.88], [-11.06, -0.95, 10.91], [-4.39, 3.76, 11.74], [-10.81, -3.4, 11.88], [-2.34, 0.04, 12.29], [-9.89, -2.19, 12.65], [-10.81, -1.1, 13.57], [-4.83, 2.17, 13.86], [-3.03, 0.19, 14.15], [-3.95, 1.28, 15.08], [-11.5, -0.96, 15.44], [-3.03, 2.48, 15.84], [-9.46, -4.67, 16.0], [-2.82, 0.04, 16.75], [-10.03, -1.85, 16.91], [-10.72, -3.68, 17.32], [-14.08, -0.65, 17.68], [-9.25, -4.82, 18.61], [-13.2, -1.54, 18.89], [-2.25, 1.73, 19.18], [-3.17, 2.82, 20.11], [-0.78, 0.59, 20.47], [-11.4, -1.26, 20.87], [-4.44, 2.15, 21.14], [-1.95, 1.58, 21.83], [-14.2, -0.33, 21.91], [-9.89, -2.15, 22.38], [-3.26, 0.73, 22.64], [-3.97, 1.58, 23.86], [-12.57, -0.13, 23.99], [-10.37, -1.78, 24.41], [-11.52, -0.79, 25.22], [-4.82, 2.1, 25.54], [-0.83, 0.48, 25.67], [-12.52, -1.81, 26.14], [-9.55, -2.87, 6.7], [-12.2, 0.08, 6.83], [-8.16, -1.6, 7.34], [-11.43, 1.42, 7.55], [-6.84, -2.81, 8.31], [-10.49, 0.75, 8.87], [-8.77, -1.31, 9.19], [-9.7, -0.21, 10.08], [-7.33, -2.49, 10.33], [-8.0, -4.3, 10.88], [-6.09, -0.95, 10.91], [-8.58, -1.5, 11.74], [-11.59, 1.87, 11.88], [-12.28, 0.04, 12.29], [-4.92, -2.19, 12.65], [-5.84, -1.1, 13.57], [-9.01, -3.09, 13.86], [-12.96, 0.19, 14.15], [-8.13, -3.99, 15.08], [-6.53, -0.96, 15.44], [-7.22, -2.78, 15.84], [-10.24, 0.59, 16.0], [-12.75, 0.04, 16.75], [-5.06, -1.85, 16.91], [-11.5, 1.59, 17.32], [-9.11, -0.65, 17.68], [-10.03, 0.44, 18.61], [-8.23, -1.54, 18.89], [-6.44, -3.53, 19.18], [-7.35, -2.44, 20.11], [-10.72, 0.59, 20.47], [-6.45, -1.28, 20.94], [-8.64, -3.16, 21.0], [-11.89, 1.5, 21.89], [-9.23, -0.35, 21.84], [-4.96, -2.14, 22.38], [-13.27, 0.83, 22.7], [-8.42, -3.26, 23.53], [-7.59, -0.17, 23.92], [-5.45, -1.84, 24.42], [-6.64, -0.86, 25.21], [-9.12, -3.06, 25.34], [-10.76, 0.56, 25.97], [-7.72, -1.87, 26.07], [-10.42, 1.39, 43.7], [-5.82, -1.68, 42.57], [-4.1, -2.12, 40.42], [-6.39, -3.43, 40.44], [-10.42, 1.39, 38.28], [-5.82, -1.68, 37.24], [-10.41, 1.39, 35.09], [-5.82, -1.68, 34.05], [-4.1, -2.12, 31.9], [-6.39, -3.43, 31.92], [-10.42, 1.38, 29.77], [-5.79, -1.68, 28.65], [-8.11, -2.99, 43.7], [-9.26, -0.8, 42.57], [-7.54, -1.24, 40.42], [-9.83, -2.56, 40.44], [-8.11, -2.99, 38.28], [-9.26, -0.8, 37.24], [-8.11, -3.0, 35.09], [-9.26, -0.8, 34.05], [-7.54, -1.24, 31.9], [-9.84, -2.55, 31.92], [-8.11, -2.99, 29.77], [-9.27, -0.8, 28.65], [-11.55, -2.11, 43.7], [-12.71, 0.08, 42.57], [-10.98, -0.36, 40.42], [-4.12, 3.58, 40.44], [-11.55, -2.12, 38.28], [-12.7, 0.08, 37.24], [-11.55, -2.12, 35.09], [-12.7, 0.08, 34.05], [-10.99, -0.36, 31.9], [-4.12, 3.59, 31.92], [-11.55, -2.1, 29.76], [-12.73, 0.1, 28.67], [-5.84, 4.03, 43.7], [-1.24, 0.95, 42.57], [-8.68, -4.75, 40.42], [-1.81, -0.8, 40.44], [-5.84, 4.02, 38.28], [-1.24, 0.95, 37.24], [-5.84, 4.02, 35.09], [-1.24, 0.95, 34.05], [-8.68, -4.74, 31.9], [-1.81, -0.8, 31.92], [-5.84, 4.03, 29.77], [-1.25, 0.96, 28.68], [-3.53, -0.36, 43.7], [-4.69, 1.83, 42.57], [-2.96, 1.39, 40.42], [-5.26, 0.08, 40.44], [-3.53, -0.36, 38.28], [-4.69, 1.83, 37.24], [-3.53, -0.36, 35.09], [-4.68, 1.83, 34.05], [-2.96, 1.4, 31.9], [-5.25, 0.07, 31.91], [-3.53, -0.36, 29.76], [-4.68, 1.84, 28.63], [-6.97, 0.52, 43.7], [-8.13, 2.71, 42.57], [-6.41, 2.27, 40.42], [-8.7, 0.95, 40.44], [-6.97, 0.51, 38.28], [-8.13, 2.71, 37.24], [-6.97, 0.51, 35.09], [-8.13, 2.71, 34.05], [-6.4, 2.27, 31.9], [-8.7, 0.95, 31.92], [-6.97, 0.5, 29.76], [-8.12, 2.69, 28.71]], "relaxed_positions_A": [[-10.33, 2.39, 6.7], [-7.23, 0.08, 6.83], [-3.19, -1.6, 7.34], [-6.47, 1.42, 7.55], [-7.62, 2.46, 8.31], [-5.52, 0.75, 8.87], [-3.81, -1.31, 9.19], [-4.74, -0.21, 10.08], [-8.11, 2.77, 10.33], [-8.78, 0.96, 10.88], [-6.87, 4.31, 10.91], [-3.61, -1.5, 11.74], [-6.62, 1.87, 11.88], [-7.31, 0.04, 12.29], [-5.7, 3.07, 12.65], [-6.62, 4.16, 13.57], [-9.79, 2.17, 13.86], [-8.0, 0.19, 14.15], [-8.92, 1.28, 15.08], [-7.31, 4.31, 15.44], [-8.0, 2.48, 15.84], [-5.27, 0.59, 16.0], [-7.78, 0.04, 16.75], [-5.84, 3.41, 16.91], [-6.53, 1.59, 17.32], [-4.14, -0.65, 17.68], [-5.06, 0.44, 18.61], [-3.26, -1.54, 18.89], [-7.22, 1.73, 19.18], [-8.13, 2.82, 20.11], [-5.75, 0.59, 20.47], [-7.2, 4.01, 20.87], [-9.44, 2.13, 21.02], [-6.95, 1.55, 21.84], [-4.31, -0.34, 21.82], [-5.78, 3.15, 22.34], [-8.32, 0.8, 22.65], [-9.25, 1.88, 23.55], [-2.25, -0.5, 23.45], [-6.02, 3.21, 24.42], [-7.25, 4.32, 24.95], [-9.87, 2.23, 25.38], [-5.93, 0.43, 25.97], [-8.46, 3.55, 25.84], [-5.36, 2.39, 6.7], [-2.26, 0.08, 6.83], [-13.12, -1.6, 7.34], [-10.65, -3.84, 7.55], [-11.81, -2.81, 8.31], [-9.71, -4.51, 8.87], [-4.59, 3.95, 9.19], [-14.67, -0.21, 10.08], [-3.14, 2.77, 10.33], [-3.81, 0.96, 10.88], [-11.06, -0.95, 10.91], [-4.39, 3.76, 11.74], [-10.81, -3.4, 11.88], [-2.34, 0.04, 12.29], [-9.89, -2.19, 12.65], [-10.81, -1.1, 13.57], [-4.83, 2.17, 13.86], [-3.03, 0.19, 14.15], [-3.95, 1.28, 15.08], [-11.5, -0.96, 15.44], [-3.03, 2.48, 15.84], [-9.46, -4.67, 16.0], [-2.82, 0.04, 16.75], [-10.03, -1.85, 16.91], [-10.72, -3.68, 17.32], [-14.08, -0.65, 17.68], [-9.25, -4.82, 18.61], [-13.2, -1.54, 18.89], [-2.25, 1.73, 19.18], [-3.17, 2.82, 20.11], [-0.78, 0.59, 20.47], [-11.42, -1.24, 20.85], [-4.44, 2.15, 21.13], [-1.96, 1.6, 21.82], [-14.21, -0.33, 21.88], [-9.88, -2.14, 22.39], [-3.25, 0.72, 22.64], [-3.93, 1.56, 23.89], [-12.55, -0.15, 23.93], [-10.35, -1.78, 24.37], [-11.5, -0.79, 25.19], [-4.79, 2.08, 25.58], [-0.84, 0.47, 25.62], [-12.49, -1.8, 26.12], [-9.55, -2.87, 6.7], [-12.2, 0.08, 6.83], [-8.16, -1.6, 7.34], [-11.43, 1.42, 7.55], [-6.84, -2.81, 8.31], [-10.49, 0.75, 8.87], [-8.77, -1.31, 9.19], [-9.7, -0.21, 10.08], [-7.33, -2.49, 10.33], [-8.0, -4.3, 10.88], [-6.09, -0.95, 10.91], [-8.58, -1.5, 11.74], [-11.59, 1.87, 11.88], [-12.28, 0.04, 12.29], [-4.92, -2.19, 12.65], [-5.84, -1.1, 13.57], [-9.01, -3.09, 13.86], [-12.96, 0.19, 14.15], [-8.13, -3.99, 15.08], [-6.53, -0.96, 15.44], [-7.22, -2.78, 15.84], [-10.24, 0.59, 16.0], [-12.75, 0.04, 16.75], [-5.06, -1.85, 16.91], [-11.5, 1.59, 17.32], [-9.11, -0.65, 17.68], [-10.03, 0.44, 18.61], [-8.23, -1.54, 18.89], [-6.44, -3.53, 19.18], [-7.35, -2.44, 20.11], [-10.72, 0.59, 20.47], [-6.46, -1.26, 20.92], [-8.64, -3.16, 21.0], [-11.9, 1.52, 21.86], [-9.24, -0.35, 21.81], [-4.96, -2.14, 22.39], [-13.27, 0.83, 22.68], [-8.41, -3.28, 23.52], [-7.56, -0.2, 23.86], [-5.44, -1.86, 24.39], [-6.63, -0.89, 25.17], [-9.12, -3.07, 25.34], [-10.75, 0.57, 25.92], [-7.72, -1.87, 26.03], [-10.42, 1.4, 43.72], [-5.83, -1.67, 42.59], [-4.1, -2.1, 40.44], [-6.39, -3.42, 40.46], [-10.42, 1.4, 38.3], [-5.82, -1.67, 37.26], [-10.42, 1.4, 35.11], [-5.82, -1.67, 34.07], [-4.1, -2.11, 31.91], [-6.39, -3.42, 31.93], [-10.42, 1.39, 29.79], [-5.78, -1.68, 28.64], [-8.11, -2.98, 43.72], [-9.27, -0.79, 42.59], [-7.55, -1.23, 40.44], [-9.84, -2.54, 40.46], [-8.11, -2.98, 38.3], [-9.27, -0.79, 37.26], [-8.11, -2.98, 35.11], [-9.27, -0.79, 34.07], [-7.54, -1.23, 31.91], [-9.84, -2.54, 31.92], [-8.11, -2.98, 29.79], [-9.27, -0.8, 28.64], [-11.55, -2.1, 43.72], [-12.71, 0.09, 42.59], [-10.99, -0.35, 40.44], [-4.12, 3.6, 40.46], [-11.55, -2.11, 38.3], [-12.71, 0.09, 37.26], [-11.55, -2.11, 35.11], [-12.71, 0.09, 34.07], [-10.99, -0.35, 31.92], [-4.12, 3.6, 31.92], [-11.56, -2.09, 29.77], [-12.73, 0.11, 28.66], [-5.84, 4.04, 43.72], [-1.25, 0.97, 42.59], [-8.68, -4.74, 40.44], [-1.82, -0.79, 40.46], [-5.84, 4.03, 38.3], [-1.25, 0.96, 37.26], [-5.84, 4.03, 35.11], [-1.25, 0.96, 34.07], [-8.68, -4.73, 31.92], [-1.82, -0.79, 31.92], [-5.84, 4.04, 29.78], [-1.25, 0.98, 28.66], [-3.54, -0.35, 43.72], [-4.69, 1.84, 42.59], [-2.97, 1.4, 40.44], [-5.26, 0.09, 40.46], [-3.54, -0.35, 38.3], [-4.69, 1.84, 37.26], [-3.53, -0.35, 35.11], [-4.69, 1.84, 34.07], [-2.97, 1.41, 31.91], [-5.25, 0.09, 31.92], [-3.53, -0.35, 29.77], [-4.69, 1.86, 28.58], [-6.98, 0.53, 43.72], [-8.13, 2.72, 42.59], [-6.41, 2.28, 40.44], [-8.7, 0.96, 40.46], [-6.98, 0.53, 38.3], [-8.13, 2.72, 37.26], [-6.98, 0.52, 35.11], [-8.13, 2.72, 34.07], [-6.41, 2.27, 31.91], [-8.69, 0.96, 31.92], [-6.98, 0.51, 29.77], [-8.13, 2.69, 28.69]], "largest_force_eV_per_A": 0.014}, "notes_on_the_results": {"warnings": ["ZrSiSe has few states at its Fermi level, which its faces, strain or doping can therefore move, and it's calculated without spin–orbit coupling."]}, "run_times": ["structure search with the learned potential PET-MAD and D3 (204 atoms): 578 s on 16 vCPUs (AMD EPYC).", "r²SCAN+rVV10 potentials and edges of a bulk crystal in our DFT code (11 atoms): 6 s on 16 vCPUs (AMD EPYC).", "HSE06 band edges of a bulk crystal in our DFT code (11 atoms): 8 s on 16 vCPUs (AMD EPYC).", "r²SCAN+rVV10 relaxation of a slab in our DFT code, 3 runs (72 to 204 atoms): 66 to 307 s each on 16 vCPUs (AMD EPYC, Intel Xeon).", "r²SCAN+rVV10 single point of a slab in our DFT code (204 atoms): 784 s on 60 vCPUs (Intel Xeon).", "r²SCAN+rVV10 single point of a slab in our DFT code, 2 runs (72 to 132 atoms): 96 to 181 s each on 16 vCPUs (AMD EPYC)."]}